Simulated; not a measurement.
{"formula": "RaBeSiO4", "space_group": "Cm", "property": "band gap", "method": {"name": "HSE06, without phonons or spin–orbit coupling, but for the values that name the coupling", "program": "dft", "known_error": "In our tests on crystals other than halides to which it gave 4 to 6 eV, HSE06 missed 14 measured band gaps by 0.4 eV on average, nearly always too narrow, and 28 edges of absorption by as much, either way."}, "notes": ["The change that spin–orbit coupling makes to the gap is from HSE06 made self-consistent with it.", "The remaining notes are on the crystal's structure and ground state.", "Nearly all the compounds of Ra from which the hull is built are copies of like elements' compounds, so a missing competing phase is likelier than usual."], "values": {"band_gap_eV": 5.79, "gap_type": "direct", "valence_top_at": "Γ", "conduction_bottom_at": "Γ", "least_direct_gap_eV": 5.79, "band_gap_with_spin_orbit_eV": 5.78, "least_direct_gap_with_spin_orbit_eV": 5.78}, "structure": {"cell": {"a": 8.992, "b": 5.27, "c": 5.156, "beta": 124.77}, "sites": [["Ra", "2a", 0, 0, 0], ["Be", "2a", 0.2619, 0, 0.7616], ["Si", "2a", 0.5114, 0, 0.5111], ["O", "2a", 0.3502, 0, 0.1369], ["O", "2a", 0.4259, 0, 0.7161], ["O", "4b", 0.1368, 0.2494, 0.5981]], "relaxed_in": "r²SCAN", "starting_structure": "a guess, made by putting other elements into another crystal's structure, with its cell estimated from like compounds, by learned potentials and a fit to DFT's volumes"}, "ground_state": {"method": "r²SCAN", "program": "dft", "energy_above_hull_meV_per_atom": 0, "band_gap_eV": 4.7, "band_gap_with_spin_orbit_eV": 4.7, "magnetic_order": "none"}, "run_times": {"this_property": ["HSE06 single point with band energies, 2 runs (7 atoms): 12 s (48 k-points, bands at 1 k-point) and 15 s (60 k-points, bands at 4 k-points) on 16 vCPUs (Intel Xeon).", "HSE06+SOC single point with band energies (7 atoms, 48 k-points, bands at 1 k-point): 2.0 min on 16 vCPUs (AMD EPYC).", "Together these used 39 vCPU-minutes."]}}